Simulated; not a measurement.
{"property": "how strain changes a point defect's energies", "host": "4H-SiC", "formula": "SiC", "defect": "P on a site of Si paired with an interstitial H", "symbol": "P_Si–H_i", "method": "Plane-wave PAW DFT, in a supercell of 160 sites with one k-point away from Γ, Gaussian smearing of 0.01 eV and no symmetry, at 0 K and without vibrations, dispersion or spin–orbit coupling. Each charge starts from its own lowest site, structure and spin, which a search of many sites, rebonded shapes and random moves had found in r²SCAN and HSE06, without strain and with an older build. HSE06 relaxed the atoms to 0.005 eV/Å without strain, and to 0.01 at each strain of the series. DD-r²SCAN and r²SCAN each moved the atoms again, without strain. Each method has its own lattice and elastic constants, and its cutoff's middle is 510 eV in HSE06, 570 eV in DD-r²SCAN and 570 eV in r²SCAN. DD-r²SCAN is a dielectric-dependent global hybrid on r²SCAN, whose 15.1% of exact exchange is the inverse of r²SCAN's optical permittivity. G₀W₀ gives only the slope of the host's gap, on r²SCAN's orbitals and lattice and among 6×6×2 k-points. Each relaxed cell was searched for lower electronic states. A strained one starts from the unstrained structure and magnetic order, so another form may come lower under strain. Dipoles come from the stress less the perfect supercell's, averaged over the defect's own symmetry. Charged formation energies have Kumagai and Oba's correction, with r²SCAN's static permittivity and its slope in the strain. Their dipoles take the band edge's own slope, in place of the program's estimated offset.", "known_error": "Against measurements, and as a share of their mean size, HSE06 missed the volumes of 12 dopants in Si, Ge, GaAs and diamond by 20% on average, the pressure shifts of 16 levels in Si, Ge, GaAs and InP by 19%, and the traceless dipoles of 6 defects in Si and diamond by 26%, with every clear sign right. Most of those levels' shifts are largely the band's own. No other host was checked, and so no oxide or nitride.", "definitions": "Strain and stress are positive in tension. The conventional cell's a lies along x and its b in the plane of x and y, and tensors are listed as xx, yy, zz, yz, xz and xy. The elastic dipole is minus the formation energy's slope in the strain, with the atoms' chemical potentials fixed. The relaxation volume is that energy's slope in the pressure, where 1 Å³ is 6.24 meV/GPa. It's the crystal's change of volume at a fixed number of sites. An atom's listed neighbours are only its nearest, and may leave out bonds that are over about a tenth longer. A charged defect's values depend on where its electrons go, and have the Fermi level tied to the valence band's top unless they name the conduction band. Where a strain splits either edge, dipoles and slopes take its mean, while the series takes the highest valence state and the lowest conduction one. Under biaxial strain the crystal is a film on the named plane with a free face, and under uniaxial stress a bar along the named direction with free sides, both by linear elasticity. Slopes are for the printed orientation under each equivalent plane or direction. The series takes at each sign the one that lowers the energy most, as if the defect could turn. Each charge is oriented and turned by itself, so the difference of two charges' printed slopes needn't be a level's. The values hold only for the printed form and its copies under the host's symmetry. Any form on an unlike site or along an unlike bond (basal instead of along c, or the reverse) wasn't strained, though it can lie close in energy and have slopes of the other sign.", "notes": ["At the charge +2: In the search this pair lay above its separated parts at every Fermi level, so it isn't bound, and would last only while they can't move.", "At a biaxial strain of +2% in HSE06, the charge +2 may have changed its form, as an atom moved 0.36 Å."], "host_crystal": {"space_group": "P6_3mc", "a_b_c_Å": {"HSE06": [3.073, 3.073, 10.056], "DD-r²SCAN": [3.069, 3.069, 10.048], "r²SCAN": [3.078, 3.078, 10.077]}, "volume_per_atom_Å3": {"HSE06": 10.28, "DD-r²SCAN": 10.25, "r²SCAN": 10.33}, "bulk_modulus_GPa": {"HSE06": 232, "DD-r²SCAN": 235, "r²SCAN": 227}, "elastic_constants_in_HSE06_GPa": {"C11": 528, "C12": 115, "C13": 57, "C33": 577, "C44": 171, "C66": 207}, "band_gap_eV": {"HSE06": 3.15, "DD-r²SCAN": 3.51, "r²SCAN": 2.61}, "gap_under_pressure_meV_per_GPa": {"HSE06": 2.3, "DD-r²SCAN": 3.0, "r²SCAN": 2.3, "G₀W₀": 4.4}, "dipole_to_add_per_unit_charge_for_the_conduction_band_in_HSE06_eV": [-2.6, -2.6, 6.8, 0.0, 0.0, 0.0]}, "states": [{"charge": 2, "net_spin_μB": 0, "structure_in_HSE06": {"point_group_within_0.1_Å": "1", "in_words": "One P has 4 C at 1.81 to 1.82 Å, and lies on a site of Si, which in the perfect crystal has 4 neighbours at a mean 1.88 Å. One H lies between the sites, with 1 C at 1.11 Å.", "nearest_atoms_Å": ["P 0.91 0.80 -0.76", "H -0.91 -0.80 0.76", "C -0.59 -1.81 1.09", "C 2.39 -0.05 -1.36", "C 0.90 2.51 -1.36", "C -0.57 -0.06 -1.36", "C 0.91 0.80 1.06"]}, "Bader_charges_and_volumes_in_HSE06": "P +2.56 e and 6.3 Å³; H +0.09 e and 2.4 Å³; the perfect host's C -2.86 e and 16.3 Å³; the perfect host's Si +2.86 e and 4.3 Å³", "elastic_dipole_eV": {"HSE06": [4.0, -0.3, -5.2, 1.8, -1.0, 0.6], "DD-r²SCAN": [4.3, -0.3, -5.0, 1.7, -1.1, 0.6], "r²SCAN": [4.9, 0.3, -4.6, 1.7, -1.1, 0.6]}, "relaxation_volume_Å3": {"HSE06": -0.4, "DD-r²SCAN": -0.2, "r²SCAN": 0.1}, "relaxation_volume_with_the_Fermi_level_at_the_conduction_band_Å3": {"HSE06": 0.3, "DD-r²SCAN": 0.7, "r²SCAN": 0.8}, "slopes_of_the_formation_energy": {"meV_per_%_of_biaxial_strain": {"(0 0 1)": {"HSE06": -47, "DD-r²SCAN": -50, "r²SCAN": -60}}, "meV_per_%_of_strain_under_uniaxial_stress": {"[1 0 0]": {"HSE06": -44, "DD-r²SCAN": -47, "r²SCAN": -51}, "[1 1 0]": {"HSE06": -12, "DD-r²SCAN": -12, "r²SCAN": -16}, "[0 1 0]": {"HSE06": 1, "DD-r²SCAN": 0, "r²SCAN": -4}}}}, {"charge": 0, "net_spin_μB": 0, "structure_in_HSE06": {"point_group_within_0.1_Å": "m", "in_words": "One H lies between the sites, with 1 P at 1.59 Å and 2 Si at 1.87 Å. One P has 1 H at 1.59 Å and 4 C at 1.83 to 1.96 Å, and lies 0.20 Å from a site of Si, which in the perfect crystal has 4 neighbours at a mean 1.89 Å.", "nearest_atoms_Å": ["H 0.65 -0.37 0.28", "P -0.65 0.37 -0.28", "C 0.70 1.39 -0.99", "C -0.85 -1.30 -1.00", "C -0.83 0.48 1.54", "Si 2.22 0.43 -0.32", "Si 0.73 -2.14 -0.32", "C -2.25 1.30 -0.93"]}, "Bader_charges_and_volumes_in_HSE06": "H -0.60 e and 4.0 Å³; P +2.33 e and 6.6 Å³", "elastic_dipole_eV": {"HSE06": [-1.2, -0.4, 1.7, 0.4, -0.6, 0.7], "DD-r²SCAN": [-1.1, -0.3, 2.0, 0.3, -0.6, 0.7], "r²SCAN": [-0.7, 0.0, 2.1, 0.3, -0.5, 0.6]}, "relaxation_volume_Å3": {"HSE06": 0.0, "DD-r²SCAN": 0.2, "r²SCAN": 0.3}, "slopes_of_the_formation_energy": {"meV_per_%_of_biaxial_strain": {"(0 0 1)": {"HSE06": 19, "DD-r²SCAN": 17, "r²SCAN": 11}}, "meV_per_%_of_strain_under_uniaxial_stress": {"[1 0 0], [0 1 0]": {"HSE06": 12, "DD-r²SCAN": 11, "r²SCAN": 9}, "[1 1 0]": {"HSE06": -2, "DD-r²SCAN": -2, "r²SCAN": -4}}}}], "levels": [{"transition": "(+2/0)", "notes": ["These charges' lowest forms are different centres, on unlike sites. So this level and its shifts hold only if the defect can move from one to the other."], "above_the_valence_band_eV": {"HSE06": 1.34, "DD-r²SCAN": 1.46, "r²SCAN": 0.92}, "growth_of_its_distance_from_the_valence_band_meV_per_GPa": {"HSE06": 1, "DD-r²SCAN": 1, "r²SCAN": 1}, "growth_of_its_distance_from_the_conduction_band_meV_per_GPa": {"HSE06": 1, "DD-r²SCAN": 2, "r²SCAN": 2}}], "agreement_of_the_methods": "Each of the defect's volumes and slopes has 3 methods. Of the 6 that aren't close to zero, they agree on every sign, and their range is a median 27% of the largest size.", "series_in_HSE06": {"hydrostatic_pressure": {"volume_change_%": [-1.5, 0.0, 1.5], "pressure_GPa": [3.6, 0.0, -3.38], "band_gap_eV": [3.153, 3.146, 3.138], "charge_+2": {"change_in_formation_energy_meV": [-8, 0, 6], "the_same_at_the_conduction_band_meV": [6, 0, -10], "mean_distance_from_P_to_its_4_nearest_C_Å": [1.806, 1.815, 1.824], "mean_distance_from_H_to_its_1_nearest_C_Å": [1.111, 1.112, 1.112]}, "charge_0": {"change_in_formation_energy_meV": [0, 0, -1], "mean_distance_from_H_to_its_1_nearest_P_Å": [1.597, 1.592, 1.584], "mean_distance_from_P_to_its_1_nearest_H_Å": [1.597, 1.592, 1.584]}, "(+2/0)_between_different_centres_above_the_valence_band_eV": [1.346, 1.342, 1.339]}, "biaxial_strain_on_(0 0 1)": {"strain_%": [-2.0, -1.0, 0.0, 1.0, 2.0], "stress_GPa": [-13.7, -6.58, 0.0, 6.06, 11.62], "volume_change_per_unit_strain": 1.8, "band_gap_eV": [2.986, 3.073, 3.146, 3.145, 3.042], "rise_of_the_valence_top_beyond_its_mean_slope_meV": [13, 3, 0, 64, 161], "charge_+2": {"change_in_formation_energy_meV": [111, 51, 0, 72, 175], "the_same_at_the_conduction_band_meV": [-209, -95, 0, 69, -33], "mean_distance_from_P_to_its_4_nearest_C_Å": [1.794, 1.805, 1.815, 1.826, 1.836], "mean_distance_from_H_to_its_1_nearest_C_Å": [1.108, 1.11, 1.112, 1.113, 1.11]}, "charge_0": {"change_in_formation_energy_meV": [-56, -24, 0, 14, 18], "mean_distance_from_H_to_its_1_nearest_P_Å": [1.609, 1.601, 1.592, 1.579, 1.565], "mean_distance_from_P_to_its_1_nearest_H_Å": [1.609, 1.601, 1.592, 1.579, 1.565]}, "(+2/0)_between_different_centres_above_the_valence_band_eV": [1.259, 1.305, 1.342, 1.314, 1.264]}, "uniaxial_stress_along_[1 0 0]_unless_another_is_named": {"strain_%": [-1.0, 0.0, 1.0], "stress_GPa": [-5.12, 0.0, 4.87], "volume_change_per_unit_strain": 0.71, "band_gap_eV": [3.04, 3.146, 3.069], "rise_of_the_valence_top_beyond_its_mean_slope_meV": [55, 0, 50], "charge_+2": {"direction": ["[0 1 0]", null, "[1 0 0]"], "change_in_formation_energy_meV": [106, 0, 49], "the_same_at_the_conduction_band_meV": [-106, 0, -105], "mean_distance_from_P_to_its_4_nearest_C_Å": [1.811, 1.815, 1.819], "mean_distance_from_H_to_its_1_nearest_C_Å": [1.11, 1.112, 1.111]}, "charge_0": {"direction": ["[1 0 0]", null, "[1 1 0]"], "change_in_formation_energy_meV": [-16, 0, -4], "mean_distance_from_H_to_its_1_nearest_P_Å": [1.586, 1.592, 1.573], "mean_distance_from_P_to_its_1_nearest_H_Å": [1.586, 1.592, 1.573]}, "(+2/0)_between_different_centres_above_the_valence_band_eV": [1.281, 1.342, 1.316]}}, "run_times": ["HSE06 relaxation and search for lower states of the perfect supercell, in the DFT code (160 atoms): 21 s on one H100.", "HSE06 relaxation and search for lower states, in the DFT code, 2 runs (161 atoms): 21 s each on one H200.", "HSE06 relaxations and searches for lower states under strain of the perfect supercell, in the DFT code, 5 runs (160 atoms): 33 to 60 s each on one H200.", "HSE06 relaxations and searches for lower states under strain, in the DFT code, 2 runs (161 atoms): 118 to 123 s each on one H200.", "DD-r²SCAN relaxation and search for lower states of the perfect supercell, in the DFT code (160 atoms): 26 s on one H100.", "DD-r²SCAN relaxation and search for lower states, in the DFT code, 2 runs (161 atoms): 27 s each on one H200.", "r²SCAN relaxation and search for lower states of the perfect supercell, in the DFT code (160 atoms): 89 s on 8 vCPUs (AMD EPYC).", "r²SCAN relaxation and search for lower states, in the DFT code, 2 runs (161 atoms): 71 to 82 s each on 8 vCPUs (AMD EPYC)."]}